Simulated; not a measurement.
{"material": "Ibam Ba₂ZnSb₂(010) on P2₁/c La₂SiO₅(100)", "family": "junctions of semiconductors and insulators", "design": {"substrate": "La2SiO5", "film": "Ba2ZnSb2", "fit": 1}, "method": "One abrupt interface between two stoichiometric slabs in vacuum, at 0 K, with the film strained to the substrate. Indices are on the axes of each space group's standard setting. Each crystal was relaxed beforehand in r²SCAN+rVV10 in VASP. The learned potential PET-MAD ranked its faces and endings, and with D3 chose the arrangement, and but for magnetic metals and some other magnets set the film's thinning and inner displacements and each slab's far face, which DFT holds as they are. r²SCAN+rVV10 in our DFT code (PAW, 480 eV, dipole correction) relaxed up to 6 Å on each side of the interface, and the same atoms of each slab alone, for up to three pairs of endings. The values are those of the pair with the highest work of separation less the cost of its two cuts, which is the potential's less what the bare slabs gain in DFT. Band edges are those of the unstrained bulk crystals in HSE06, plus any spin–orbit shift from r²SCAN in VASP, lined up by the atoms' potentials in each slab's middle, and followed to the interface along any field there.", "check_against_measurements": {"summary": "The valence offsets were compared with published measurements on 103 pairs, whatever face was measured, and the conduction offsets on 40, many of them derived from measured gaps. They were 0.91 and 0.93 eV off (root mean square). Half of the valence offsets were within 0.38 eV, but 19 missed by over 1 eV, and the worst by 3.9 eV. Sorted afterwards, those with a face that is said to be made neutral by a partly filled plane, or with a warning of a field, did no better than predicting no change, and those with a gap of over 6 eV were about 1.2 eV off. The work and the dipole are unchecked. About a fifth of the library was added after this comparison: most of its magnets, ordered alloys and semimetals, every crystal of over 24 atoms, and those with Pr, Nd or a noble gas.", "properties": {"valence offset": {"bar": "missed, with a mean error in a change of 0.92 eV, against a bar of 0.35 and 1.76 for predicting no change", "least_change_taken_as_resolved": "0.95 eV"}, "conduction offset": {"bar": "missed, with a mean error in a change of 0.70 eV, against a bar of 0.35 and 1.42 for predicting no change", "least_change_taken_as_resolved": "0.95 eV"}}}, "known_limit": "Our DFT code often warns that a k-mesh, which is shifted off Γ, lacks the crystal's symmetry. For 107 bulk crystals with that warning, the HSE06 gaps were within 0.1 eV of VASP's. Its effect on the slabs is untested.", "warnings": ["Only those faces of La₂SiO₅ that have small cells were tried, so it may have one of lower energy.", "Nothing tests how far the two crystals would react in time, or whether this interface could be grown. Other faces, endings or oxygen contents can give very different values."], "substrate": {"formula": "La2SiO5", "space_group": "P2_1/c", "lattice_lengths_A": [9.279, 7.502, 7.012], "face": "(100)", "cells_in_the_ending": 1, "outer_planes_before_relaxing": "La₂O₂, O₂ at 0.4 Å, Si₂O₂ at 1.0 Å, O₄ at 2.6 Å", "on_the_relaxed_bare_face": "each element's outermost atom lies at a depth of 0.0 Å for O, 0.1 Å for La and 0.6 Å for Si", "hse06_gap_eV": 6.24, "r2scan_rvv10_gap_without_spin_orbit_coupling_eV": 5.07, "spin_orbit_coupling_included": true, "bare_ionisation_energy_eV": 6.04, "bare_electron_affinity_eV": -0.2}, "film": {"formula": "Ba2ZnSb2", "space_group": "Ibam", "lattice_lengths_A": [7.205, 14.174, 6.968], "face": "(010)", "cells_in_the_ending": 1, "outer_planes_before_relaxing": "Ba₂, Sb₂ at 0.4 Å, Zn₂ at 1.9 Å", "on_the_relaxed_bare_face": "each element's outermost atom lies at a depth of 0.0 Å for Ba, 0.3 Å for Sb and 1.8 Å for Zn", "note": "The lattice lengths are the unstrained crystal's, and the bare levels the strained film's.", "hse06_gap_eV": 0.62, "r2scan_rvv10_gap_without_spin_orbit_coupling_eV": 0.56, "spin_orbit_coupling_included": true, "bare_ionisation_energy_eV": 3.11, "bare_electron_affinity_eV": 2.49}, "fit": "1 cell of Ba₂ZnSb₂(010) on 1 of La₂SiO₅(100), with [001] along [001], in 52.6 Å² and 136 atoms; the film is strained by +4.1% and +0.6% in the plane and −1.0% along its normal", "values": {"valence_offset_eV": 4.13, "conduction_offset_eV": -1.5, "work_of_separation_J_per_m2": 1.17, "shortest_distance_across_A": 2.73, "interface_dipole_eV": 1.19, "alignment": "straddling (type I), with the lower conduction edge in Ba₂ZnSb₂ and the higher valence edge in Ba₂ZnSb₂"}, "standard_errors": {}, "definitions": {"valence_offset_eV": "The film's valence edge less the substrate's.", "conduction_offset_eV": "The film's conduction edge less the substrate's.", "work_of_separation_J_per_m2": "The energy to part the interface into two relaxed slabs, with the film still strained.", "shortest_distance_across_A": "The shortest distance between an atom of the substrate and one of the film.", "interface_dipole_eV": "How far joining raises the film's levels against the substrate's, from where a common vacuum level puts them."}, "search": ["the learned potential PET-MAD, with D3's dispersion, relaxed 32 placings, and has a work of separation of 1.14 J/m² for this one", "La₂SiO₅ ends, before relaxing and in one cell of its face, in La₂O₂, O₂ at 0.4 Å, Si₂O₂ at 1.0 Å, O₄ at 2.6 Å", "Ba₂ZnSb₂ ends, before relaxing and in one cell of its face, in Ba₂, Sb₂ at 0.4 Å, Zn₂ at 1.9 Å"], "other_endings": [], "bonding": "shortest distance across 2.73 Å (Ba–O, the film's atom first); contacts within 1.17 times their covalent radii and 0.7 Å of both atoms' shortest: Ba–O 11.4 per nm² at 2.73–3.02 Å, Sb–La 3.8 per nm² at 3.28 Å, Ba–Si 3.8 per nm² at 3.33 Å", "structure": {"cell_A": [[7.012, 0.0, 0.0], [0.0, 7.502, 0.0], [0.0, 0.0, 64.8]], "symbols": "O O La La O O Si Si O O O O O O La La La La O O O O O O Si Si O O La La O O O O La La O O Si Si O O O O O O La La La La O O O O O O Si Si O O La La O O O O La La O O Si Si O O O O O O La La La La O O O O O O Si Si O O La La O O Ba Ba Sb Sb Zn Zn Sb Sb Ba Ba Ba Ba Sb Sb Zn Zn Sb Sb Ba Ba Ba Ba Sb Sb Zn Zn Sb Sb Ba Ba Ba Ba Sb Sb Zn Zn Sb Sb Ba Ba", "substrate_atoms": 96, "positions_from_the_learned_potential_A": [[3.19, 2.06, 6.78], [6.69, 1.68, 6.79], [3.08, 4.42, 6.75], [6.58, 6.83, 6.75], [5.38, 4.18, 6.74], [1.88, 7.06, 6.73], [3.0, 0.57, 7.37], [6.5, 3.17, 7.37], [0.81, 4.18, 7.4], [4.32, 7.07, 7.4], [2.75, 0.82, 9.01], [6.26, 2.93, 9.01], [3.13, 4.63, 9.01], [6.64, 6.61, 9.0], [0.79, 4.69, 9.89], [4.3, 6.56, 9.89], [4.02, 2.74, 10.14], [0.52, 1.01, 10.13], [1.76, 2.82, 11.02], [5.26, 0.93, 11.02], [2.02, 6.49, 11.09], [5.53, 4.76, 11.09], [4.12, 3.22, 12.6], [0.61, 0.53, 12.6], [1.83, 6.92, 12.65], [5.33, 4.34, 12.65], [6.6, 3.47, 13.23], [3.09, 0.28, 13.23], [1.92, 2.6, 13.44], [5.43, 1.15, 13.44], [1.59, 5.65, 13.6], [5.09, 5.61, 13.6], [0.29, 1.86, 15.23], [3.79, 1.89, 15.23], [6.96, 4.91, 15.39], [3.46, 6.35, 15.39], [2.29, 4.03, 15.61], [5.79, 7.22, 15.61], [0.05, 0.58, 16.19], [3.55, 3.17, 16.19], [4.77, 4.28, 16.24], [1.26, 6.97, 16.24], [6.86, 0.99, 17.77], [3.36, 2.76, 17.77], [0.12, 4.7, 17.82], [3.62, 6.55, 17.82], [4.86, 4.69, 18.72], [1.36, 6.57, 18.72], [1.06, 2.82, 18.92], [4.57, 0.94, 18.92], [5.81, 2.8, 19.81], [2.3, 0.95, 19.81], [6.07, 6.51, 19.87], [2.57, 4.74, 19.87], [1.16, 3.22, 21.39], [4.66, 0.53, 21.39], [5.88, 6.92, 21.44], [2.37, 4.34, 21.44], [3.64, 3.47, 22.02], [0.13, 0.28, 22.02], [5.97, 2.6, 22.24], [2.47, 1.15, 22.24], [5.64, 5.65, 22.4], [2.13, 5.61, 22.4], [4.34, 1.86, 24.03], [0.83, 1.89, 24.03], [4.0, 4.91, 24.19], [0.5, 6.35, 24.19], [6.34, 4.03, 24.41], [2.83, 7.22, 24.41], [4.1, 0.58, 24.98], [0.59, 3.17, 24.98], [1.8, 4.28, 25.04], [5.31, 6.97, 25.04], [3.9, 0.99, 26.56], [0.4, 2.76, 26.56], [4.16, 4.71, 26.62], [0.65, 6.54, 26.62], [1.89, 4.71, 27.51], [5.39, 6.54, 27.51], [5.13, 2.84, 27.68], [1.62, 0.91, 27.68], [2.83, 2.8, 28.57], [6.33, 0.95, 28.57], [3.13, 6.52, 28.72], [6.64, 4.73, 28.72], [5.15, 3.23, 30.15], [1.65, 0.53, 30.15], [2.88, 6.91, 30.31], [6.38, 4.34, 30.31], [0.57, 3.34, 30.88], [4.07, 0.41, 30.88], [2.91, 2.71, 30.89], [6.42, 1.05, 30.89], [2.67, 5.61, 31.23], [6.18, 5.64, 31.23], [4.49, 3.48, 58.06], [0.98, 0.29, 58.07], [0.98, 4.14, 57.76], [4.48, 7.15, 57.76], [6.24, 5.64, 56.19], [2.73, 5.64, 56.19], [0.98, 7.15, 54.68], [4.49, 4.12, 54.68], [4.48, 0.39, 54.31], [0.98, 3.38, 54.31], [0.97, 7.13, 51.13], [4.48, 4.14, 51.13], [4.48, 0.4, 50.79], [0.98, 3.37, 50.79], [2.73, 1.88, 49.24], [6.23, 1.88, 49.23], [4.48, 3.37, 47.67], [0.98, 0.4, 47.67], [0.97, 4.13, 47.34], [4.48, 7.13, 47.33], [4.48, 3.38, 44.12], [0.97, 0.38, 44.12], [0.97, 4.15, 43.78], [4.48, 7.12, 43.78], [6.23, 5.63, 42.22], [2.73, 5.63, 42.22], [0.97, 7.12, 40.66], [4.48, 4.15, 40.66], [4.48, 0.38, 40.32], [0.98, 3.38, 40.32], [0.98, 7.17, 37.14], [4.49, 4.1, 37.14], [4.46, 0.32, 36.77], [0.96, 3.45, 36.76], [2.72, 1.94, 35.26], [6.22, 1.84, 35.26], [4.5, 3.22, 33.71], [0.99, 0.55, 33.72], [0.8, 4.58, 33.3], [4.3, 6.71, 33.31]], "relaxed_positions_A": [[3.19, 2.06, 6.78], [6.69, 1.68, 6.79], [3.08, 4.42, 6.75], [6.58, 6.83, 6.75], [5.38, 4.18, 6.74], [1.88, 7.06, 6.73], [3.0, 0.57, 7.37], [6.5, 3.17, 7.37], [0.81, 4.18, 7.4], [4.32, 7.07, 7.4], [2.75, 0.82, 9.01], [6.26, 2.93, 9.01], [3.13, 4.63, 9.01], [6.64, 6.61, 9.0], [0.79, 4.69, 9.89], [4.3, 6.56, 9.89], [4.02, 2.74, 10.14], [0.52, 1.01, 10.13], [1.76, 2.82, 11.02], [5.26, 0.93, 11.02], [2.02, 6.49, 11.09], [5.53, 4.76, 11.09], [4.12, 3.22, 12.6], [0.61, 0.53, 12.6], [1.83, 6.92, 12.65], [5.33, 4.34, 12.65], [6.6, 3.47, 13.23], [3.09, 0.28, 13.23], [1.92, 2.6, 13.44], [5.43, 1.15, 13.44], [1.59, 5.65, 13.6], [5.09, 5.61, 13.6], [0.29, 1.86, 15.23], [3.79, 1.89, 15.23], [6.96, 4.91, 15.39], [3.46, 6.35, 15.39], [2.29, 4.03, 15.61], [5.79, 7.22, 15.61], [0.05, 0.58, 16.19], [3.55, 3.17, 16.19], [4.77, 4.28, 16.24], [1.26, 6.97, 16.24], [6.86, 0.99, 17.77], [3.36, 2.76, 17.77], [0.12, 4.7, 17.82], [3.62, 6.55, 17.82], [4.86, 4.69, 18.72], [1.36, 6.57, 18.72], [1.06, 2.82, 18.92], [4.57, 0.94, 18.92], [5.81, 2.8, 19.81], [2.3, 0.95, 19.81], [6.07, 6.51, 19.87], [2.57, 4.74, 19.87], [1.16, 3.22, 21.39], [4.66, 0.53, 21.39], [5.88, 6.92, 21.44], [2.37, 4.34, 21.44], [3.64, 3.47, 22.02], [0.13, 0.28, 22.02], [5.97, 2.6, 22.24], [2.47, 1.15, 22.24], [5.64, 5.65, 22.4], [2.13, 5.61, 22.4], [4.34, 1.86, 24.03], [0.83, 1.89, 24.03], [4.0, 4.91, 24.19], [0.5, 6.35, 24.19], [6.34, 4.03, 24.41], [2.83, 7.22, 24.41], [4.1, 0.58, 24.98], [0.59, 3.17, 24.98], [1.8, 4.28, 25.04], [5.31, 6.97, 25.04], [3.9, 0.99, 26.56], [0.4, 2.76, 26.56], [4.16, 4.7, 26.61], [0.66, 6.55, 26.61], [1.89, 4.71, 27.51], [5.39, 6.54, 27.51], [5.13, 2.84, 27.71], [1.62, 0.92, 27.71], [2.82, 2.82, 28.58], [6.33, 0.93, 28.58], [3.14, 6.51, 28.72], [6.65, 4.75, 28.72], [5.15, 3.25, 30.15], [1.64, 0.5, 30.15], [2.88, 6.9, 30.32], [6.39, 4.35, 30.31], [0.56, 3.35, 30.89], [4.07, 0.4, 30.89], [2.92, 2.75, 30.91], [6.43, 1.0, 30.91], [2.68, 5.59, 31.23], [6.19, 5.66, 31.23], [4.5, 3.48, 58.14], [0.99, 0.29, 58.14], [0.99, 4.13, 57.83], [4.49, 7.15, 57.83], [6.25, 5.64, 56.27], [2.74, 5.64, 56.27], [0.99, 7.15, 54.76], [4.5, 4.12, 54.76], [4.49, 0.39, 54.38], [0.99, 3.38, 54.38], [0.98, 7.13, 51.21], [4.49, 4.13, 51.21], [4.49, 0.39, 50.87], [0.99, 3.36, 50.87], [2.74, 1.88, 49.31], [6.24, 1.88, 49.31], [4.49, 3.36, 47.75], [0.99, 0.4, 47.75], [0.98, 4.13, 47.41], [4.49, 7.13, 47.41], [4.49, 3.38, 44.19], [0.98, 0.38, 44.19], [0.98, 4.14, 43.85], [4.49, 7.12, 43.85], [6.24, 5.63, 42.29], [2.74, 5.63, 42.29], [0.98, 7.12, 40.73], [4.49, 4.15, 40.73], [4.49, 0.38, 40.39], [0.99, 3.38, 40.39], [0.99, 7.2, 37.2], [4.49, 4.06, 37.2], [4.48, 0.29, 36.81], [0.97, 3.47, 36.81], [2.73, 1.92, 35.29], [6.24, 1.84, 35.29], [4.51, 3.21, 33.75], [1.0, 0.55, 33.75], [0.78, 4.57, 33.33], [4.29, 6.69, 33.33]], "largest_force_eV_per_A": 0.014}, "run_times": ["structure search with the learned potential PET-MAD and D3 (136 atoms): 417 s on 16 vCPUs (AMD EPYC).", "r²SCAN+rVV10 potentials and edges of a bulk crystal in our DFT code, 2 runs (10 to 32 atoms): 10 to 19 s each on 16 vCPUs (AMD EPYC, Intel Xeon).", "HSE06 band edges of a bulk crystal in our DFT code (32 atoms): 12 s on 60 vCPUs (AMD EPYC).", "HSE06 band edges of a bulk crystal in our DFT code (10 atoms): 20 s on 16 vCPUs (AMD EPYC).", "r²SCAN+rVV10 relaxation of a slab in our DFT code, 3 runs (40 to 136 atoms): 35 to 314 s each on 16 vCPUs (AMD EPYC).", "r²SCAN+rVV10 single point of a slab in our DFT code, 3 runs (40 to 136 atoms): 45 to 213 s each on 16 vCPUs (AMD EPYC)."]}